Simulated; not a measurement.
{"reaction": "W((CH3)3CN)2(N(CH3)2)2 + CH3 → W((CH3)3CN)2(CH3NCH2)(N(CH3)2) + CH4", "what": "Abstraction in the gas: CH3 takes H from C.", "abbreviations": {"(CH3)3CN": "tert-butylimido, bound by N"}, "about": "One reaction of two uncharged molecules in the gas. The first is a precursor for atomic layer or chemical vapour deposition, a fragment of one or the product of its earlier exchanges, and the other a co-reactant, etchant, by-product or radical that it may meet. Such reactions run where doses overlap, and are only analogues of those on a surface. The reaction was listed by rule, so the same pair may react faster in another way, and its molecules may never have been made. Each is taken as a monomer, though some, such as BH3 and many of Al's, dimerise. Formulas show which atoms are joined, and no multiple bonds.", "method": {"program": "PySCF 2.15.1, in Gaussian basis sets with density fitting. Elements beyond Kr have scalar-relativistic core potentials, and lighter ones no relativity.", "search": "The learned potential OrbMol-v2 searched each molecule's shapes, conformers and spins. It sought the path from random guesses with the bonds half made, and by drawing the free molecules together, and followed each saddle down on both sides. Isomers of one complex are taken to interconvert freely.", "structures": "The lowest few forms of each molecule and the lowest path's saddles were relaxed in ωB97X-D3(BJ), in def2-TZVP with def2-SVP on C and H. So were that path's intermediates, and the reactants' complex and the deepest one where the potential binds them by over 34 kJ/mol, in one whole spin. That functional also gave the harmonic vibrations (by finite differences), the dipoles, the Mayer bond orders and the Hirshfeld charges, whose free atoms are spherical, spin-restricted Hartree–Fock ones.", "energies": "Single points on those structures in def2-TZVPD, with no counterpoise correction. ωB97M-V is the main method, and each molecule has the spin that is lowest in it. Open shells are unrestricted, and so is a singlet saddle, pair's complex or molecule with a partly filled d shell, where ωB97X-D3(BJ) finds that lower. Those states were tested for stability only in that functional, from which the others start. The d⁰ molecules of Cr, Ru and Os were tested too, unless a doubt says otherwise, but are taken as open shells only where all four functionals prefer that by 8 kJ/mol or more, since exact exchange favours it. Other singlet molecules are restricted and untested. r²SCAN has no exact exchange, and usually puts barriers too low. Spin–orbit coupling is left out, but for the levels of free O, OH and halogen atoms, which are from separate first-order PBE0 runs in our DFT code.", "thermal_terms": "Ideal gases at 1 bar, of rigid rotors with unscaled harmonic vibrations, each in one conformer. The entropy of modes under about 100 cm⁻¹ is damped by Grimme's formula. All the methods share these terms.", "rates": "Transition-state theory from the free reactants over each saddle, with Eckart's tunnelling. That is in series with their meeting, as hard spheres 5 Å across, and with the products' parting, by detailed balance with such a meeting (or for a single product, with its falling apart at kT/h). They're forward rates, in the limit of high pressure, with any complex in a steady state. An error of 10 kJ/mol changes one eightfold at 300 °C. The shared entropies' error can be tenfold too, and isn't in the spread."}, "known_errors": ["Against measurements on small molecules, ωB97M-V missed three of our five marks. Its reaction enthalpies are off by 7 kJ/mol on average (8%) in 27 cases with no transition metal, which passed, and by 20 (24%) in 14 with one, which missed. Its 16 rates of abstraction are off threefold on average, which passed. Its 12 other rates are off twentyfold, and their changes between like cases by 106%, which missed. The worst are its only two of transition metals: Ti(NMe2)4 with NH3 is ten million times too slow, for no known reason, and Fe(CO)4 with H2, which changes spin, 20,000 times too fast. Its 20 activation energies are off by 7 kJ/mol (42%), which missed. In that order CCSD(T), which lacks that Ti case, is off by 6%, 16%, elevenfold, eightfold and 21%. Four more cases have no calculated rate. Nearly all the rates are of silanes and germanes, and none is of Mo, W, Ru, Rh or Ir, nor of an exchange between centres, a silylation, an addition to an oxo or a transfer of O.", "In 47 random cases with a rate, most of them small, a separate search from other random starts gave one over ten times higher in 1 (2%), by 300,000 times, and over ten times lower in 2.", "DFT refines only the potential's lowest saddle for a stage, unless that fails. "], "molecules": {"W((CH3)3CN)2(N(CH3)2)2": {"spin": "singlet", "reacting_bonds": ["C–H 1.10 Å, order 0.95"], "charges_e": ["W +0.65", "C -0.07"], "dipole_D": 0.29, "symmetry_number": 2}, "CH3": {"spin": "doublet", "dipole_D": 0.0, "symmetry_number": 6}, "W((CH3)3CN)2(CH3NCH2)(N(CH3)2)": {"spin": "doublet", "charges_e": ["W +0.65"], "dipole_D": 0.87, "symmetry_number": 1}, "CH4": {"spin": "singlet", "reacting_bonds": ["C–H 1.10 Å, order 1.00"], "dipole_D": 0.0, "symmetry_number": 12}}, "reaction_enthalpy_at_298_K_kJ_mol": {"ωB97M-V": -64.5, "PW6B95-D3(BJ)": -71.9, "PBE0-D3(BJ)": -65.6, "r²SCAN-D4": -64.8, "range": "7.4 kJ/mol, 11% of their mean size", "signs": "agree"}, "of_which_zero_point_kJ_mol": 1.5, "reaction_entropy_at_298_K_J_mol_K": 9.8, "ωB97M-V_reaction_free_energy_at_1_bar_kJ_mol": {"100 °C": -68.0, "200 °C": -68.8, "300 °C": -69.5, "400 °C": -70.2}, "paths": [{"whole_spin": "doublet", "tries": 224, "path": "The lowest found. A lower one may exist.", "stages": [{"saddle_between": "the reactants' complex and the products' complex, by descents on the potential, whose saddle is like this one", "imaginary_mode_cm-1": "1513i", "enthalpy_over_the_free_reactants_at_298_K_kJ_mol": {"ωB97M-V": 32.5, "PW6B95-D3(BJ)": 19.7, "PBE0-D3(BJ)": 16.1, "r²SCAN-D4": 15.2, "range": "17.3 kJ/mol, 83% of their mean size", "signs": "agree"}, "of_which_zero_point_kJ_mol": -1.6, "entropy_at_298_K_J_mol_K": -144.0, "parting": ["C–H 1.27 Å, order 0.61"], "forming": ["C–H 1.46 Å, order 0.43"], "charge_on_the_first_reactants_atoms_e": 0.05, "spin_on_them": 0.45, "structure_Å": "W 0.00 0.00 0.00; C 1.01 3.38 -1.34; H 1.06 4.44 -1.63; H 1.31 2.77 -2.21; H 1.73 3.20 -0.53; C -0.41 3.01 -0.89; C -0.80 3.83 0.34; H -1.81 3.55 0.69; H -0.10 3.65 1.17; H -0.80 4.91 0.11; C -1.41 3.24 -2.03; H -2.42 2.95 -1.71; H -1.42 4.30 -2.33; H -1.13 2.63 -2.91; N -0.45 1.61 -0.53; C 3.37 1.13 1.47; H 2.89 2.06 1.11; H 2.93 0.88 2.45; H 4.44 1.31 1.61; C 3.12 -0.01 0.47; C 3.70 0.35 -0.90; H 4.79 0.51 -0.85; H 3.50 -0.46 -1.62; H 3.23 1.27 -1.28; C 3.77 -1.31 0.99; H 3.57 -2.13 0.28; H 4.86 -1.19 1.10; H 3.34 -1.58 1.97; N 1.70 -0.23 0.35; C -1.14 -0.78 -2.68; H -1.82 0.06 -2.52; H -0.25 -0.32 -3.47; H -1.64 -1.60 -3.23; N -0.50 -1.21 -1.49; C 0.18 -2.49 -1.62; H -0.54 -3.28 -1.92; H 0.98 -2.44 -2.38; H 0.63 -2.79 -0.67; C -0.45 -1.11 2.81; H 0.59 -1.44 2.62; H -0.45 -0.45 3.69; H -1.05 -2.01 3.06; N -0.98 -0.43 1.65; C -2.34 0.04 1.85; H -2.71 0.57 0.96; H -2.40 0.74 2.71; H -3.03 -0.80 2.06; C 0.91 0.27 -4.12; H 1.62 0.35 -3.29; H 0.56 1.24 -4.51; H 1.21 -0.44 -4.91"}], "lowest_complexes_found": [{"what": "the reactants' complex", "enthalpy_over_the_free_reactants_at_298_K_kJ_mol": {"ωB97M-V": -9.7, "PW6B95-D3(BJ)": -10.6, "PBE0-D3(BJ)": -10.0, "r²SCAN-D4": -8.3, "range": "2.3 kJ/mol, 24% of their mean size", "signs": "agree"}, "entropy_at_298_K_J_mol_K": -108.6, "parting": ["C–H 1.11 Å, order 0.96"], "forming": ["C–H 3.12 Å, order 0.00"], "charge_on_the_first_reactants_atoms_e": 0.0, "spin_on_them": 0.04}]}], "rates": {"°C": [100, 200, 300, 400], "log10_rate_constant_cm3_per_molecule_and_s": {"ωB97M-V": [-17.8, -17.0, -16.4, -16.0], "PW6B95-D3(BJ)": [-16.1, -15.7, -15.3, -15.0], "PBE0-D3(BJ)": [-15.7, -15.3, -15.0, -14.7], "r²SCAN-D4": [-15.5, -15.2, -14.9, -14.6], "range": [2.3, 1.8, 1.5, 1.4]}, "ωB97M-V_log10_chance_per_collision": [-8.6, -7.9, -7.3, -6.9], "ωB97M-V_limited_at_300_°C_by": "a saddle", "ωB97M-V_tunnelling_factor_at_the_highest_saddle": [5.0, 2.6, 1.9, 1.6]}, "run_times": ["search over shapes, conformers and spins, with the learned potential OrbMol-v2, 2 runs (46 to 47 atoms): 256 to 465 s each on 16 vCPUs (AMD EPYC).", "ωB97X-D3(BJ) relaxations and vibrations, and single points in four functionals, in PySCF, 2 runs (46 to 47 atoms): 10,201 to 19,885 s each on 32 vCPUs (AMD EPYC).", "search over shapes, conformers and spins, with the learned potential OrbMol-v2, 2 runs (4 to 5 atoms): 9 to 13 s each on 4 vCPUs (AMD EPYC, Intel Xeon).", "ωB97X-D3(BJ) relaxations and vibrations, and single points in four functionals, in PySCF, 2 runs (4 to 5 atoms): 15 to 17 s each on 4 vCPUs (AMD EPYC).", "search for a reaction's path, with the learned potential OrbMol-v2 (51 atoms): 3,940 s on 16 vCPUs (AMD EPYC).", "ωB97X-D3(BJ) saddle search and vibrations, and single points in four functionals, in PySCF (51 atoms): 20,052 s on 32 vCPUs (Intel Xeon).", "ωB97X-D3(BJ) relaxation of a complex, its vibrations, and single points in four functionals, in PySCF (51 atoms): 25,880 s on 32 vCPUs (Intel Xeon).", "search for a reaction's path, with the learned potential OrbMol-v2 (51 atoms): 2,917 s on 32 vCPUs (AMD EPYC)."]}